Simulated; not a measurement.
{"series": "Thermal ALD on NiSi(111) with SiH2I2", "what_changes": "the metal's precursor", "about": "These values are gathered from the members' own records, and the series may have further members that aren't given here. A pair of members is compared in the methods that have both. The methods disagree on it if two put it in opposite orders, each by more than any stated margin, and it's otherwise too close to tell if one is within that margin. Signs are counted likewise. A percentage is null where the mean size is within the margin. Agreement between methods doesn't show that they're right.", "quantities": [{"quantity": "the lowest temperature at which the film grows, limited or not, in K", "methods_and_checks": ["Our own mean-field simulations of thermal ALD on one face of the film, every 25 °C from 50 to 650 °C, with rate constants from plane-wave DFT: rev-vdW-DF2's structures and vibrations, and each functional's single points. The model has only the film's own surface and buries free carbon only where a quantity says so, so it can miss the decomposition that ends a real window. It assumes that by-products never return, so that an uphill cycle can run, that a dose of Si or B limits itself, and that just one layer of a compound film can react in a cycle, and mixes freely. It also assumes that H and a co-reactant's own species don't crowd the precursor's, though in DFT's layers they do. Many windows rest on that, so a note gives rev-vdW-DF2's value with shared crowding where it differs. Each cycle has its own list of steps, whose choice can change a carbon-bearing precursor's growth hundreds of times, and decide whether there is any. A full layer can jam, since a step's products need their whole size in it, which can give a false lack of growth. Growth can be very sensitive to those sizes: making one residue 7% smaller cut one cycle's a hundredfold, and giving fragments that differ only in H their own sizes, in place of one, moved some onsets by over 200 K, in several functionals alike. Growth counts as the film's where it's near its composition, the precursor doesn't go on depositing with its residues, and no one foreign solid stays favoured, with over one atom a nm² of its foreign elements on the face, through all the doses (in unlimited growth, the precursor's) of the last cycle, or of most of the last ones where they swing. One usually is after some dose, so a real film may be impure. Growth doesn't count as self-limited where a longer dose of the precursor, or of a co-reactant with Al or Zn, was found to raise the deposit steeply, to several layers. All four functionals put every checked deposition from a halide, a carbonyl or RuO4 too far uphill, by about half of its enthalpy's mean size, so a lack of growth, or etching, may be false even where they agree. This model missed our pass mark against published processes (70% of each outcome right, and temperatures within 50 K, better than guessing their median and 75% in order). So did an earlier version, whose cases guided its changes. It ran at its own doses, on flat faces, and is fitted to no case, but wasn't built blind to any. Growth counted, self-limited or not, at any temperature that the paper tried, unless one foreign solid stayed favoured. The figures are rev-vdW-DF2's. Its new cases are too few for a pass. Of 6 processes that grew the metal, it grew it in 3, but all of those are just old cases with one more dose. In 6 that grew an oxide or a nitride, it grew no metal, but nothing else either. For 7 precursors, its temperatures of decomposition were a mean 219 K from the published ones (42% of the absolute temperature; +162 K with its sign), or 120 K (23%; +40 K) if their carbon can become graphite, against 85 K for guessing their median. Many of the published ones are only upper bounds, and one is disputed. On the old cases, which are no test of the changes, it grew the metal in 19 of the 24 that did (RPBE in 4, and rev-vdW-DF2 in 2 if every adsorbate crowds every other), and wrongly in 3 of the 11 that didn't. It was off by 78 K (16%; +58 K) in 18 lowest reported temperatures of growth, against 47 K for guessing, and by 267 K (50%; +255 K) in 8 of decomposition, or 126 K (24%; +37 K) with graphite, against 86 K. Temperatures outside 50 to 650 °C count as those ends, and without graphite 9 of the 15 precursors didn't decompose below 650 °C. Most of the processes that grew the metal burn the ligands of Ru, Rh or Ir, and none confirms the model's growth from a chloride, or of a silicide or an aluminide. The model also missed our pass mark on published processes for Co, Cu, Ni, Pt, W and four nitrides, with no silicide or aluminide among them. They were listed beforehand, but the model was then changed after runs on closely related cycles, and a few weren't calculated. In rev-vdW-DF2 it grew the metal in 13 of 15 that did (7 if every adsorbate crowds every other, and 4 in RPBE), though two of those were only a Cu precursor's own decomposition. The count stayed at 13 until more of nitrogen's steps were added, which made it 14, but that came after these results had been seen, so the gain is no test. It grew the metal in just 2 of 12 more that had been set aside as poorer tests. It grew a conducting nitride in 2 of 10 that did, and only from 450 °C. Of 28 that gave an oxide, another nitride or nothing, it wrongly grew the conductor in 11 (4 with that crowding), and nothing in 14. With O₂ or O₃ as the only co-reactant, all 12 processes of Co, Cu, Ni and W really gave oxides, but it gave the metal in 7. It was off by a mean 122 K (23% of the absolute temperature; +89 K with its sign) in 11 lowest reported temperatures of growth, most of all on the nitrides, against 79 K for guessing their median. In 11 temperatures of decomposition, many only bounds and none on Cu or Ni, it was off by 264 K (51%; +264 K), or 135 K (26%; +84 K) with graphite, against 66 K. Those figures count as 650 °C the 2 that didn't grow below that, and the 7 that didn't decompose (1 with graphite)."], "members": [{"member": "Ni(CH2CHCH2)2", "note": "None up to 923 K in rev-vdW-DF2, r²SCAN+rVV10, optB88-vdW and RPBE. With shared crowding, 648 K. The cycles already deposit from 498 K in rev-vdW-DF2 (solid C), 523 K in r²SCAN+rVV10 (solid C) and 523 K in optB88-vdW (solid C), and only the favouring of that solid keeps this from counting. How much of it would form wasn't calculated. Any metal from the precursor by itself grows at this compound face's rates, though it would soon cover the face, so such growth may be false. The precursor's carbon has no sink in the model's main runs, so any that stays shuts the face, and limits the growth by assumption. A lack of deposition by the precursor alone, or a window's upper end, is therefore no sign that it's stable. In the other limit, if its carbon can also become graphite with no barrier, which may be too easy, the precursor alone first goes on depositing at 325 °C in rev-vdW-DF2. In rev-vdW-DF2 at 250 to 400 °C a dose converts or removes nearly all of the main solid in the one layer within reach, so with a deeper reach it might go on."}, {"member": "Ni(CH2CHCH2)Cp", "note": "None up to 923 K in rev-vdW-DF2, r²SCAN+rVV10, optB88-vdW and RPBE. The cycles already deposit from 523 K in optB88-vdW (solid C), and only the favouring of that solid keeps this from counting. How much of it would form wasn't calculated. The precursor's carbon has no sink in the model's main runs, so any that stays shuts the face, and limits the growth by assumption. A lack of deposition by the precursor alone, or a window's upper end, is therefore no sign that it's stable. In the other limit, if its carbon can also become graphite with no barrier, which may be too easy, the precursor alone still stops up to 650 °C in rev-vdW-DF2. Other residues, or fragments that don't reach bare C, can still shut the face, so that is no sign of stability either. "}, {"member": "Ni(CO)4", "note": "None up to 923 K in rev-vdW-DF2, r²SCAN+rVV10, optB88-vdW and RPBE. The cycles already deposit from 623 K in r²SCAN+rVV10 (solid SiO2), and only the favouring of that solid keeps this from counting. How much of it would form wasn't calculated. Any metal from the precursor by itself grows at this compound face's rates, though it would soon cover the face, so such growth may be false. The precursor's carbon has no sink in the model's main runs, so any that stays shuts the face, and limits the growth by assumption. A lack of deposition by the precursor alone, or a window's upper end, is therefore no sign that it's stable. In the other limit, if its carbon can also become graphite with no barrier, which may be too easy, the precursor alone first goes on depositing at 250 °C in rev-vdW-DF2."}, {"member": "Ni(EtCp)2", "note": "None up to 923 K in rev-vdW-DF2, r²SCAN+rVV10, optB88-vdW and RPBE. How much of it would form wasn't calculated. Any metal from the precursor by itself grows at this compound face's rates, though it would soon cover the face, so such growth may be false. The precursor's carbon has no sink in the model's main runs, so any that stays shuts the face, and limits the growth by assumption. A lack of deposition by the precursor alone, or a window's upper end, is therefore no sign that it's stable. In the other limit, if its carbon can also become graphite with no barrier, which may be too easy, the precursor alone first goes on depositing at 325 °C in rev-vdW-DF2. Growth counts as self-limited at 500 to 600 °C in r²SCAN+rVV10; 325 to 350 °C in optB88-vdW, though it's unlimited at a lower temperature. Only thresholds tell the two apart, so it may still rise in step with the dose. In rev-vdW-DF2 at 350 to 400 °C a dose converts or removes nearly all of the main solid in the one layer within reach, so with a deeper reach it might go on."}, {"member": "Ni(Me-amd)2", "note": "None up to 923 K in rev-vdW-DF2, r²SCAN+rVV10, optB88-vdW and RPBE. The cycles already deposit from 848 K in r²SCAN+rVV10 (solid C) and 398 K in optB88-vdW (solid Si3N4), and only the favouring of that solid keeps this from counting. How much of it would form wasn't calculated. Any metal from the precursor by itself grows at this compound face's rates, though it would soon cover the face, so such growth may be false. As the precursor lands, a ligand already lets go of much of its hold on the metal, so its binding includes that, and its first barriers aren't those of the whole molecule. Whether a search finds such a form is partly chance, and can make similar precursors' binding differ by over 2 eV. The precursor's carbon has no sink in the model's main runs, so any that stays shuts the face, and limits the growth by assumption. A lack of deposition by the precursor alone, or a window's upper end, is therefore no sign that it's stable. In the other limit, if its carbon can also become graphite with no barrier, which may be too easy, the precursor alone first goes on depositing at 150 °C in rev-vdW-DF2. NiI2 leaves as fast as its vapour pressure in the model allows at 275 to 375 °C in r²SCAN+rVV10. That rate is an upper bound, and the pressure can be several powers of ten off, so any etching, onset or end of growth there is unsure. At 150 °C in r²SCAN+rVV10, where no growth is given, Ni starts to deposit within 200 more cycles, though perhaps not as the pure film. A functional was run so long at one temperature at most, so growth may start late at others too."}, {"member": "Ni(PF3)4", "note": "None up to 923 K in rev-vdW-DF2, r²SCAN+rVV10, optB88-vdW and RPBE. "}, {"member": "Ni(acac)2", "note": "None up to 923 K in rev-vdW-DF2, r²SCAN+rVV10, optB88-vdW and RPBE. Any metal from the precursor by itself grows at this compound face's rates, though it would soon cover the face, so such growth may be false. The precursor's carbon has no sink in the model's main runs, so any that stays shuts the face, and limits the growth by assumption. A lack of deposition by the precursor alone, or a window's upper end, is therefore no sign that it's stable. In the other limit, if its carbon can also become graphite with no barrier, which may be too easy, the precursor alone still stops up to 650 °C in rev-vdW-DF2. Other residues, or fragments that don't reach bare C, can still shut the face, so that is no sign of stability either. Near or below the simulated amounts of O*, DFT's layers rebuild the face or react, so their saturation is unsure, and a real face may go on reacting."}, {"member": "Ni(dmap)2", "note": "None up to 923 K in rev-vdW-DF2, r²SCAN+rVV10, optB88-vdW and RPBE. The cycles already deposit from 398 K in rev-vdW-DF2 (solid SiO2) and 348 K in optB88-vdW (solid SiO2), and only the favouring of that solid keeps this from counting. How much of it would form wasn't calculated. As the precursor lands, a ligand already lets go of much of its hold on the metal, so its binding includes that, and its first barriers aren't those of the whole molecule. Whether a search finds such a form is partly chance, and can make similar precursors' binding differ by over 2 eV. The precursor's carbon has no sink in the model's main runs, so any that stays shuts the face, and limits the growth by assumption. A lack of deposition by the precursor alone, or a window's upper end, is therefore no sign that it's stable. In the other limit, if its carbon can also become graphite with no barrier, which may be too easy, the precursor alone still stops up to 650 °C in rev-vdW-DF2. Other residues, or fragments that don't reach bare C, can still shut the face, so that is no sign of stability either. At 350 to 375 °C in optB88-vdW the cycles don't settle, but swing, and their mean is given. Such swings need the model's uniform layer, and may not be real. In rev-vdW-DF2 at 175 and 225 °C a dose converts or removes nearly all of the main solid in the one layer within reach, so with a deeper reach it might go on. Near or below the simulated amounts of O*, DFT's layers rebuild the face or react, so their saturation is unsure, and a real face may go on reacting."}, {"member": "Ni(iPr-amd)2", "note": "None up to 923 K in rev-vdW-DF2, r²SCAN+rVV10, optB88-vdW and RPBE. The cycles already deposit from 673 K in optB88-vdW (solid C), and only the favouring of that solid keeps this from counting. How much of it would form wasn't calculated. Any metal from the precursor by itself grows at this compound face's rates, though it would soon cover the face, so such growth may be false. At 550 to 600 °C in optB88-vdW the deposit rises in step with the precursor's dose, though the precursor alone deposits almost nothing. That run has only the shared steps, and may crowd the precursor's own O, N or Si differently, so either result may be false. As the precursor lands, a ligand already lets go of much of its hold on the metal, so its binding includes that, and its first barriers aren't those of the whole molecule. Whether a search finds such a form is partly chance, and can make similar precursors' binding differ by over 2 eV. The precursor's carbon has no sink in the model's main runs, so any that stays shuts the face, and limits the growth by assumption. A lack of deposition by the precursor alone, or a window's upper end, is therefore no sign that it's stable. In the other limit, if its carbon can also become graphite with no barrier, which may be too easy, the precursor alone first goes on depositing at 375 °C in rev-vdW-DF2. Growth counts as self-limited at 525 °C in optB88-vdW, though it's unlimited at a lower temperature. Only thresholds tell the two apart, so it may still rise in step with the dose."}, {"member": "Ni(iPr-dad)2", "note": "None up to 923 K in rev-vdW-DF2, r²SCAN+rVV10, optB88-vdW and RPBE. Any metal from the precursor by itself grows at this compound face's rates, though it would soon cover the face, so such growth may be false. The precursor's carbon has no sink in the model's main runs, so any that stays shuts the face, and limits the growth by assumption. A lack of deposition by the precursor alone, or a window's upper end, is therefore no sign that it's stable. In the other limit, if its carbon can also become graphite with no barrier, which may be too easy, the precursor alone first goes on depositing at 375 °C in rev-vdW-DF2."}, {"member": "Ni(tmeda)Cl2", "note": "With shared crowding, 623 K. At 325 and 475 °C in rev-vdW-DF2; 325 and 400 °C in r²SCAN+rVV10; 350 and 475 °C in optB88-vdW; 525 and 625 °C in RPBE the deposit's ratio of Si to Ni is over an eighth off 1, so some or all of it is another silicide or the metal, though it counts as NiSi. Any metal from the precursor by itself grows at this compound face's rates, though it would soon cover the face, so such growth may be false. The precursor's carbon has no sink in the model's main runs, so any that stays shuts the face, and limits the growth by assumption. A lack of deposition by the precursor alone, or a window's upper end, is therefore no sign that it's stable. In the other limit, if its carbon can also become graphite with no barrier, which may be too easy, the precursor alone first goes on depositing at 650 °C in rev-vdW-DF2. Each functional takes free Ni(tmeda)Cl2 at its own lowest spin, with 0 unpaired electrons in rev-vdW-DF2, but 2 in r²SCAN+rVV10 and 2 in RPBE. On the face they all began from rev-vdW-DF2's spin, so one that favours another may bind it too weakly, by up to several tenths of an eV. In rev-vdW-DF2 at 350 to 400 °C a dose converts or removes nearly all of the main solid in the one layer within reach, so with a deeper reach it might go on.", "optB88-vdW": 623.0, "RPBE": 798.0}, {"member": "NiCl2", "note": "With shared crowding, 823 K. At 425 and 525 °C in rev-vdW-DF2; 325 and 400 °C in r²SCAN+rVV10; 375 and 500 °C in optB88-vdW; 550 and 650 °C in RPBE the deposit's ratio of Si to Ni is over an eighth off 1, so some or all of it is another silicide or the metal, though it counts as NiSi. For this halide the functionals may err downhill. rev-vdW-DF2's enthalpy of NiCl2(g) → Ni(s) + Cl2(g) at 25 °C is 0.29 eV, 63% under CCSD(T)'s 0.78 (which uses the metal's measured sublimation), and optB88-vdW's is near it. So their growth, above all by the precursor alone, may be false or begin too cold. Any metal from the precursor by itself grows at this compound face's rates, though it would soon cover the face, so such growth may be false. In rev-vdW-DF2 NiCl2's dose is over 10,000 times its vapour pressure at 50 to 275 °C, so it would probably just condense there. The model doesn't let it, so any growth there may be false. Growth counts as self-limited at 350 to 525 °C in optB88-vdW, though it's unlimited at a lower temperature. Only thresholds tell the two apart, so it may still rise in step with the dose.", "rev-vdW-DF2": 698.0, "optB88-vdW": 648.0, "RPBE": 823.0}, {"member": "NiCp(NO)", "note": "None up to 923 K in rev-vdW-DF2, r²SCAN+rVV10, optB88-vdW and RPBE. The cycles already deposit from 473 K in rev-vdW-DF2 (solid SiO2), and only the favouring of that solid keeps this from counting. How much of it would form wasn't calculated. The precursor's carbon has no sink in the model's main runs, so any that stays shuts the face, and limits the growth by assumption. A lack of deposition by the precursor alone, or a window's upper end, is therefore no sign that it's stable. In the other limit, if its carbon can also become graphite with no barrier, which may be too easy, the precursor alone still stops up to 650 °C in rev-vdW-DF2. Other residues, or fragments that don't reach bare C, can still shut the face, so that is no sign of stability either. Near or below the simulated amounts of N* and O*, DFT's layers rebuild the face or react, so their saturation is unsure, and a real face may go on reacting."}, {"member": "NiCp2", "note": "None up to 923 K in rev-vdW-DF2, r²SCAN+rVV10, optB88-vdW and RPBE. The precursor's carbon has no sink in the model's main runs, so any that stays shuts the face, and limits the growth by assumption. A lack of deposition by the precursor alone, or a window's upper end, is therefore no sign that it's stable. In the other limit, if its carbon can also become graphite with no barrier, which may be too easy, the precursor alone first goes on depositing at 525 °C in rev-vdW-DF2."}]}, {"quantity": "the lowest temperature at which the precursor by itself goes on depositing its metal, or a carbide, nitride, oxide or phosphide of it, in K", "methods_and_checks": ["Our own mean-field simulations of thermal ALD on one face of the film, every 25 °C from 50 to 650 °C, with rate constants from plane-wave DFT: rev-vdW-DF2's structures and vibrations, and each functional's single points. The model has only the film's own surface and buries free carbon only where a quantity says so, so it can miss the decomposition that ends a real window. It assumes that by-products never return, so that an uphill cycle can run, that a dose of Si or B limits itself, and that just one layer of a compound film can react in a cycle, and mixes freely. It also assumes that H and a co-reactant's own species don't crowd the precursor's, though in DFT's layers they do. Many windows rest on that, so a note gives rev-vdW-DF2's value with shared crowding where it differs. Each cycle has its own list of steps, whose choice can change a carbon-bearing precursor's growth hundreds of times, and decide whether there is any. A full layer can jam, since a step's products need their whole size in it, which can give a false lack of growth. Growth can be very sensitive to those sizes: making one residue 7% smaller cut one cycle's a hundredfold, and giving fragments that differ only in H their own sizes, in place of one, moved some onsets by over 200 K, in several functionals alike. Growth counts as the film's where it's near its composition, the precursor doesn't go on depositing with its residues, and no one foreign solid stays favoured, with over one atom a nm² of its foreign elements on the face, through all the doses (in unlimited growth, the precursor's) of the last cycle, or of most of the last ones where they swing. One usually is after some dose, so a real film may be impure. Growth doesn't count as self-limited where a longer dose of the precursor, or of a co-reactant with Al or Zn, was found to raise the deposit steeply, to several layers. All four functionals put every checked deposition from a halide, a carbonyl or RuO4 too far uphill, by about half of its enthalpy's mean size, so a lack of growth, or etching, may be false even where they agree. This model missed our pass mark against published processes (70% of each outcome right, and temperatures within 50 K, better than guessing their median and 75% in order). So did an earlier version, whose cases guided its changes. It ran at its own doses, on flat faces, and is fitted to no case, but wasn't built blind to any. Growth counted, self-limited or not, at any temperature that the paper tried, unless one foreign solid stayed favoured. The figures are rev-vdW-DF2's. Its new cases are too few for a pass. Of 6 processes that grew the metal, it grew it in 3, but all of those are just old cases with one more dose. In 6 that grew an oxide or a nitride, it grew no metal, but nothing else either. For 7 precursors, its temperatures of decomposition were a mean 219 K from the published ones (42% of the absolute temperature; +162 K with its sign), or 120 K (23%; +40 K) if their carbon can become graphite, against 85 K for guessing their median. Many of the published ones are only upper bounds, and one is disputed. On the old cases, which are no test of the changes, it grew the metal in 19 of the 24 that did (RPBE in 4, and rev-vdW-DF2 in 2 if every adsorbate crowds every other), and wrongly in 3 of the 11 that didn't. It was off by 78 K (16%; +58 K) in 18 lowest reported temperatures of growth, against 47 K for guessing, and by 267 K (50%; +255 K) in 8 of decomposition, or 126 K (24%; +37 K) with graphite, against 86 K. Temperatures outside 50 to 650 °C count as those ends, and without graphite 9 of the 15 precursors didn't decompose below 650 °C. Most of the processes that grew the metal burn the ligands of Ru, Rh or Ir, and none confirms the model's growth from a chloride, or of a silicide or an aluminide. The model also missed our pass mark on published processes for Co, Cu, Ni, Pt, W and four nitrides, with no silicide or aluminide among them. They were listed beforehand, but the model was then changed after runs on closely related cycles, and a few weren't calculated. In rev-vdW-DF2 it grew the metal in 13 of 15 that did (7 if every adsorbate crowds every other, and 4 in RPBE), though two of those were only a Cu precursor's own decomposition. The count stayed at 13 until more of nitrogen's steps were added, which made it 14, but that came after these results had been seen, so the gain is no test. It grew the metal in just 2 of 12 more that had been set aside as poorer tests. It grew a conducting nitride in 2 of 10 that did, and only from 450 °C. Of 28 that gave an oxide, another nitride or nothing, it wrongly grew the conductor in 11 (4 with that crowding), and nothing in 14. With O₂ or O₃ as the only co-reactant, all 12 processes of Co, Cu, Ni and W really gave oxides, but it gave the metal in 7. It was off by a mean 122 K (23% of the absolute temperature; +89 K with its sign) in 11 lowest reported temperatures of growth, most of all on the nitrides, against 79 K for guessing their median. In 11 temperatures of decomposition, many only bounds and none on Cu or Ni, it was off by 264 K (51%; +264 K), or 135 K (26%; +84 K) with graphite, against 66 K. Those figures count as 650 °C the 2 that didn't grow below that, and the 7 that didn't decompose (1 with graphite)."], "members": [{"member": "Ni(CH2CHCH2)2", "note": "With shared crowding, 673 K. Any metal from the precursor by itself grows at this compound face's rates, though it would soon cover the face, so such growth may be false. The precursor's carbon has no sink in the model's main runs, so any that stays shuts the face, and limits the growth by assumption. A lack of deposition by the precursor alone, or a window's upper end, is therefore no sign that it's stable. In the other limit, if its carbon can also become graphite with no barrier, which may be too easy, the precursor alone first goes on depositing at 325 °C in rev-vdW-DF2.", "rev-vdW-DF2": 573.0, "RPBE": 648.0}, {"member": "Ni(CH2CHCH2)Cp", "note": "No temperature can be given in rev-vdW-DF2, r²SCAN+rVV10, optB88-vdW and RPBE. The precursor's carbon has no sink in the model's main runs, so any that stays shuts the face, and limits the growth by assumption. A lack of deposition by the precursor alone, or a window's upper end, is therefore no sign that it's stable. In the other limit, if its carbon can also become graphite with no barrier, which may be too easy, the precursor alone still stops up to 650 °C in rev-vdW-DF2. Other residues, or fragments that don't reach bare C, can still shut the face, so that is no sign of stability either."}, {"member": "Ni(CO)4", "note": "No temperature can be given in RPBE. Any metal from the precursor by itself grows at this compound face's rates, though it would soon cover the face, so such growth may be false. The precursor's carbon has no sink in the model's main runs, so any that stays shuts the face, and limits the growth by assumption. A lack of deposition by the precursor alone, or a window's upper end, is therefore no sign that it's stable. In the other limit, if its carbon can also become graphite with no barrier, which may be too easy, the precursor alone first goes on depositing at 250 °C in rev-vdW-DF2.", "rev-vdW-DF2": 523.0, "r²SCAN+rVV10": 548.0, "optB88-vdW": 548.0}, {"member": "Ni(EtCp)2", "note": "No temperature can be given in RPBE. With shared crowding, none. Any metal from the precursor by itself grows at this compound face's rates, though it would soon cover the face, so such growth may be false. The precursor's carbon has no sink in the model's main runs, so any that stays shuts the face, and limits the growth by assumption. A lack of deposition by the precursor alone, or a window's upper end, is therefore no sign that it's stable. In the other limit, if its carbon can also become graphite with no barrier, which may be too easy, the precursor alone first goes on depositing at 325 °C in rev-vdW-DF2.", "r²SCAN+rVV10": 698.0, "optB88-vdW": 573.0}, {"member": "Ni(Me-amd)2", "note": "With shared crowding, 448 K. Any metal from the precursor by itself grows at this compound face's rates, though it would soon cover the face, so such growth may be false. As the precursor lands, a ligand already lets go of much of its hold on the metal, so its binding includes that, and its first barriers aren't those of the whole molecule. Whether a search finds such a form is partly chance, and can make similar precursors' binding differ by over 2 eV. The precursor's carbon has no sink in the model's main runs, so any that stays shuts the face, and limits the growth by assumption. A lack of deposition by the precursor alone, or a window's upper end, is therefore no sign that it's stable. In the other limit, if its carbon can also become graphite with no barrier, which may be too easy, the precursor alone first goes on depositing at 150 °C in rev-vdW-DF2.", "rev-vdW-DF2": 423.0, "r²SCAN+rVV10": 423.0, "optB88-vdW": 448.0, "RPBE": 523.0}, {"member": "Ni(PF3)4", "note": "None up to 923 K in rev-vdW-DF2, r²SCAN+rVV10, optB88-vdW and RPBE."}, {"member": "Ni(acac)2", "note": "No temperature can be given in rev-vdW-DF2, r²SCAN+rVV10 and RPBE. With shared crowding, 823 K. Any metal from the precursor by itself grows at this compound face's rates, though it would soon cover the face, so such growth may be false. The precursor's carbon has no sink in the model's main runs, so any that stays shuts the face, and limits the growth by assumption. A lack of deposition by the precursor alone, or a window's upper end, is therefore no sign that it's stable. In the other limit, if its carbon can also become graphite with no barrier, which may be too easy, the precursor alone still stops up to 650 °C in rev-vdW-DF2. Other residues, or fragments that don't reach bare C, can still shut the face, so that is no sign of stability either. Near or below the simulated amounts of O*, DFT's layers rebuild the face or react, so their saturation is unsure, and a real face may go on reacting.", "optB88-vdW": 923.0}, {"member": "Ni(dmap)2", "note": "No temperature can be given in rev-vdW-DF2, r²SCAN+rVV10, optB88-vdW and RPBE. As the precursor lands, a ligand already lets go of much of its hold on the metal, so its binding includes that, and its first barriers aren't those of the whole molecule. Whether a search finds such a form is partly chance, and can make similar precursors' binding differ by over 2 eV. The precursor's carbon has no sink in the model's main runs, so any that stays shuts the face, and limits the growth by assumption. A lack of deposition by the precursor alone, or a window's upper end, is therefore no sign that it's stable. In the other limit, if its carbon can also become graphite with no barrier, which may be too easy, the precursor alone still stops up to 650 °C in rev-vdW-DF2. Other residues, or fragments that don't reach bare C, can still shut the face, so that is no sign of stability either. Near or below the simulated amounts of O*, DFT's layers rebuild the face or react, so their saturation is unsure, and a real face may go on reacting."}, {"member": "Ni(iPr-amd)2", "note": "No temperature can be given in rev-vdW-DF2, r²SCAN+rVV10 and RPBE. With shared crowding, 648 K. Any metal from the precursor by itself grows at this compound face's rates, though it would soon cover the face, so such growth may be false. At 550 to 600 °C in optB88-vdW the deposit rises in step with the precursor's dose, though the precursor alone deposits almost nothing. That run has only the shared steps, and may crowd the precursor's own O, N or Si differently, so either result may be false. As the precursor lands, a ligand already lets go of much of its hold on the metal, so its binding includes that, and its first barriers aren't those of the whole molecule. Whether a search finds such a form is partly chance, and can make similar precursors' binding differ by over 2 eV. The precursor's carbon has no sink in the model's main runs, so any that stays shuts the face, and limits the growth by assumption. A lack of deposition by the precursor alone, or a window's upper end, is therefore no sign that it's stable. In the other limit, if its carbon can also become graphite with no barrier, which may be too easy, the precursor alone first goes on depositing at 375 °C in rev-vdW-DF2.", "optB88-vdW": 748.0}, {"member": "Ni(iPr-dad)2", "note": "No temperature can be given in r²SCAN+rVV10 and RPBE. With shared crowding, 673 K. Any metal from the precursor by itself grows at this compound face's rates, though it would soon cover the face, so such growth may be false. The precursor's carbon has no sink in the model's main runs, so any that stays shuts the face, and limits the growth by assumption. A lack of deposition by the precursor alone, or a window's upper end, is therefore no sign that it's stable. In the other limit, if its carbon can also become graphite with no barrier, which may be too easy, the precursor alone first goes on depositing at 375 °C in rev-vdW-DF2.", "rev-vdW-DF2": 873.0, "optB88-vdW": 873.0}, {"member": "Ni(tmeda)Cl2", "note": "No temperature can be given in r²SCAN+rVV10 and RPBE. With shared crowding, 898 K. Any metal from the precursor by itself grows at this compound face's rates, though it would soon cover the face, so such growth may be false. The precursor's carbon has no sink in the model's main runs, so any that stays shuts the face, and limits the growth by assumption. A lack of deposition by the precursor alone, or a window's upper end, is therefore no sign that it's stable. In the other limit, if its carbon can also become graphite with no barrier, which may be too easy, the precursor alone first goes on depositing at 650 °C in rev-vdW-DF2. Each functional takes free Ni(tmeda)Cl2 at its own lowest spin, with 0 unpaired electrons in rev-vdW-DF2, but 2 in r²SCAN+rVV10 and 2 in RPBE. On the face they all began from rev-vdW-DF2's spin, so one that favours another may bind it too weakly, by up to several tenths of an eV.", "rev-vdW-DF2": 923.0, "optB88-vdW": 873.0}, {"member": "NiCl2", "note": "For this halide the functionals may err downhill. rev-vdW-DF2's enthalpy of NiCl2(g) → Ni(s) + Cl2(g) at 25 °C is 0.29 eV, 63% under CCSD(T)'s 0.78 (which uses the metal's measured sublimation), and optB88-vdW's is near it. So their growth, above all by the precursor alone, may be false or begin too cold. Any metal from the precursor by itself grows at this compound face's rates, though it would soon cover the face, so such growth may be false. In rev-vdW-DF2 NiCl2's dose is over 10,000 times its vapour pressure at 50 to 275 °C, so it would probably just condense there. The model doesn't let it, so any growth there may be false.", "rev-vdW-DF2": 473.0, "r²SCAN+rVV10": 923.0, "optB88-vdW": 498.0, "RPBE": 923.0}, {"member": "NiCp(NO)", "note": "No temperature can be given in rev-vdW-DF2, r²SCAN+rVV10, optB88-vdW and RPBE. With shared crowding, 823 K. The precursor's carbon has no sink in the model's main runs, so any that stays shuts the face, and limits the growth by assumption. A lack of deposition by the precursor alone, or a window's upper end, is therefore no sign that it's stable. In the other limit, if its carbon can also become graphite with no barrier, which may be too easy, the precursor alone still stops up to 650 °C in rev-vdW-DF2. Other residues, or fragments that don't reach bare C, can still shut the face, so that is no sign of stability either. Near or below the simulated amounts of N* and O*, DFT's layers rebuild the face or react, so their saturation is unsure, and a real face may go on reacting."}, {"member": "NiCp2", "note": "No temperature can be given in rev-vdW-DF2, r²SCAN+rVV10, optB88-vdW and RPBE. With shared crowding, 898 K. The precursor's carbon has no sink in the model's main runs, so any that stays shuts the face, and limits the growth by assumption. A lack of deposition by the precursor alone, or a window's upper end, is therefore no sign that it's stable. In the other limit, if its carbon can also become graphite with no barrier, which may be too easy, the precursor alone first goes on depositing at 525 °C in rev-vdW-DF2."}]}, {"quantity": "the lowest temperature at which one dose of the precursor by itself leaves a C atom a nm² in broken ligands, in K", "methods_and_checks": ["Our own mean-field simulations of thermal ALD on one face of the film, every 25 °C from 50 to 650 °C, with rate constants from plane-wave DFT: rev-vdW-DF2's structures and vibrations, and each functional's single points. The model has only the film's own surface and buries free carbon only where a quantity says so, so it can miss the decomposition that ends a real window. It assumes that by-products never return, so that an uphill cycle can run, that a dose of Si or B limits itself, and that just one layer of a compound film can react in a cycle, and mixes freely. It also assumes that H and a co-reactant's own species don't crowd the precursor's, though in DFT's layers they do. Many windows rest on that, so a note gives rev-vdW-DF2's value with shared crowding where it differs. Each cycle has its own list of steps, whose choice can change a carbon-bearing precursor's growth hundreds of times, and decide whether there is any. A full layer can jam, since a step's products need their whole size in it, which can give a false lack of growth. Growth can be very sensitive to those sizes: making one residue 7% smaller cut one cycle's a hundredfold, and giving fragments that differ only in H their own sizes, in place of one, moved some onsets by over 200 K, in several functionals alike. Growth counts as the film's where it's near its composition, the precursor doesn't go on depositing with its residues, and no one foreign solid stays favoured, with over one atom a nm² of its foreign elements on the face, through all the doses (in unlimited growth, the precursor's) of the last cycle, or of most of the last ones where they swing. One usually is after some dose, so a real film may be impure. Growth doesn't count as self-limited where a longer dose of the precursor, or of a co-reactant with Al or Zn, was found to raise the deposit steeply, to several layers. All four functionals put every checked deposition from a halide, a carbonyl or RuO4 too far uphill, by about half of its enthalpy's mean size, so a lack of growth, or etching, may be false even where they agree. This model missed our pass mark against published processes (70% of each outcome right, and temperatures within 50 K, better than guessing their median and 75% in order). So did an earlier version, whose cases guided its changes. It ran at its own doses, on flat faces, and is fitted to no case, but wasn't built blind to any. Growth counted, self-limited or not, at any temperature that the paper tried, unless one foreign solid stayed favoured. The figures are rev-vdW-DF2's. Its new cases are too few for a pass. Of 6 processes that grew the metal, it grew it in 3, but all of those are just old cases with one more dose. In 6 that grew an oxide or a nitride, it grew no metal, but nothing else either. For 7 precursors, its temperatures of decomposition were a mean 219 K from the published ones (42% of the absolute temperature; +162 K with its sign), or 120 K (23%; +40 K) if their carbon can become graphite, against 85 K for guessing their median. Many of the published ones are only upper bounds, and one is disputed. On the old cases, which are no test of the changes, it grew the metal in 19 of the 24 that did (RPBE in 4, and rev-vdW-DF2 in 2 if every adsorbate crowds every other), and wrongly in 3 of the 11 that didn't. It was off by 78 K (16%; +58 K) in 18 lowest reported temperatures of growth, against 47 K for guessing, and by 267 K (50%; +255 K) in 8 of decomposition, or 126 K (24%; +37 K) with graphite, against 86 K. Temperatures outside 50 to 650 °C count as those ends, and without graphite 9 of the 15 precursors didn't decompose below 650 °C. Most of the processes that grew the metal burn the ligands of Ru, Rh or Ir, and none confirms the model's growth from a chloride, or of a silicide or an aluminide. The model also missed our pass mark on published processes for Co, Cu, Ni, Pt, W and four nitrides, with no silicide or aluminide among them. They were listed beforehand, but the model was then changed after runs on closely related cycles, and a few weren't calculated. In rev-vdW-DF2 it grew the metal in 13 of 15 that did (7 if every adsorbate crowds every other, and 4 in RPBE), though two of those were only a Cu precursor's own decomposition. The count stayed at 13 until more of nitrogen's steps were added, which made it 14, but that came after these results had been seen, so the gain is no test. It grew the metal in just 2 of 12 more that had been set aside as poorer tests. It grew a conducting nitride in 2 of 10 that did, and only from 450 °C. Of 28 that gave an oxide, another nitride or nothing, it wrongly grew the conductor in 11 (4 with that crowding), and nothing in 14. With O₂ or O₃ as the only co-reactant, all 12 processes of Co, Cu, Ni and W really gave oxides, but it gave the metal in 7. It was off by a mean 122 K (23% of the absolute temperature; +89 K with its sign) in 11 lowest reported temperatures of growth, most of all on the nitrides, against 79 K for guessing their median. In 11 temperatures of decomposition, many only bounds and none on Cu or Ni, it was off by 264 K (51%; +264 K), or 135 K (26%; +84 K) with graphite, against 66 K. Those figures count as 650 °C the 2 that didn't grow below that, and the 7 that didn't decompose (1 with graphite)."], "members": [{"member": "Ni(CH2CHCH2)2", "note": "Perhaps lower in rev-vdW-DF2, r²SCAN+rVV10, optB88-vdW and RPBE. With shared crowding, 548 K. Any metal from the precursor by itself grows at this compound face's rates, though it would soon cover the face, so such growth may be false. The precursor's carbon has no sink in the model's main runs, so any that stays shuts the face, and limits the growth by assumption. A lack of deposition by the precursor alone, or a window's upper end, is therefore no sign that it's stable. In the other limit, if its carbon can also become graphite with no barrier, which may be too easy, the precursor alone first goes on depositing at 325 °C in rev-vdW-DF2.", "rev-vdW-DF2": 323.0, "r²SCAN+rVV10": 323.0, "optB88-vdW": 323.0, "RPBE": 323.0}, {"member": "Ni(CH2CHCH2)Cp", "note": "Perhaps lower in rev-vdW-DF2, r²SCAN+rVV10 and optB88-vdW. With shared crowding, 473 K. The precursor's carbon has no sink in the model's main runs, so any that stays shuts the face, and limits the growth by assumption. A lack of deposition by the precursor alone, or a window's upper end, is therefore no sign that it's stable. In the other limit, if its carbon can also become graphite with no barrier, which may be too easy, the precursor alone still stops up to 650 °C in rev-vdW-DF2. Other residues, or fragments that don't reach bare C, can still shut the face, so that is no sign of stability either.", "rev-vdW-DF2": 323.0, "r²SCAN+rVV10": 323.0, "optB88-vdW": 323.0, "RPBE": 448.0}, {"member": "Ni(CO)4", "note": "None up to 923 K in rev-vdW-DF2, r²SCAN+rVV10, optB88-vdW and RPBE. Any metal from the precursor by itself grows at this compound face's rates, though it would soon cover the face, so such growth may be false. The precursor's carbon has no sink in the model's main runs, so any that stays shuts the face, and limits the growth by assumption. A lack of deposition by the precursor alone, or a window's upper end, is therefore no sign that it's stable. In the other limit, if its carbon can also become graphite with no barrier, which may be too easy, the precursor alone first goes on depositing at 250 °C in rev-vdW-DF2."}, {"member": "Ni(EtCp)2", "note": "None up to 923 K in RPBE. Perhaps lower in rev-vdW-DF2, r²SCAN+rVV10 and optB88-vdW. Any metal from the precursor by itself grows at this compound face's rates, though it would soon cover the face, so such growth may be false. The precursor's carbon has no sink in the model's main runs, so any that stays shuts the face, and limits the growth by assumption. A lack of deposition by the precursor alone, or a window's upper end, is therefore no sign that it's stable. In the other limit, if its carbon can also become graphite with no barrier, which may be too easy, the precursor alone first goes on depositing at 325 °C in rev-vdW-DF2.", "rev-vdW-DF2": 323.0, "r²SCAN+rVV10": 323.0, "optB88-vdW": 323.0}, {"member": "Ni(Me-amd)2", "note": "Perhaps lower in rev-vdW-DF2, r²SCAN+rVV10, optB88-vdW and RPBE. Any metal from the precursor by itself grows at this compound face's rates, though it would soon cover the face, so such growth may be false. As the precursor lands, a ligand already lets go of much of its hold on the metal, so its binding includes that, and its first barriers aren't those of the whole molecule. Whether a search finds such a form is partly chance, and can make similar precursors' binding differ by over 2 eV. The precursor's carbon has no sink in the model's main runs, so any that stays shuts the face, and limits the growth by assumption. A lack of deposition by the precursor alone, or a window's upper end, is therefore no sign that it's stable. In the other limit, if its carbon can also become graphite with no barrier, which may be too easy, the precursor alone first goes on depositing at 150 °C in rev-vdW-DF2.", "rev-vdW-DF2": 323.0, "r²SCAN+rVV10": 323.0, "optB88-vdW": 323.0, "RPBE": 323.0}, {"member": "Ni(acac)2", "note": "None up to 923 K in RPBE. Perhaps lower in rev-vdW-DF2, r²SCAN+rVV10 and optB88-vdW. Any metal from the precursor by itself grows at this compound face's rates, though it would soon cover the face, so such growth may be false. The precursor's carbon has no sink in the model's main runs, so any that stays shuts the face, and limits the growth by assumption. A lack of deposition by the precursor alone, or a window's upper end, is therefore no sign that it's stable. In the other limit, if its carbon can also become graphite with no barrier, which may be too easy, the precursor alone still stops up to 650 °C in rev-vdW-DF2. Other residues, or fragments that don't reach bare C, can still shut the face, so that is no sign of stability either. Near or below the simulated amounts of O*, DFT's layers rebuild the face or react, so their saturation is unsure, and a real face may go on reacting.", "rev-vdW-DF2": 323.0, "r²SCAN+rVV10": 323.0, "optB88-vdW": 323.0}, {"member": "Ni(dmap)2", "note": "Perhaps lower in rev-vdW-DF2, r²SCAN+rVV10 and optB88-vdW. With shared crowding, 448 K. As the precursor lands, a ligand already lets go of much of its hold on the metal, so its binding includes that, and its first barriers aren't those of the whole molecule. Whether a search finds such a form is partly chance, and can make similar precursors' binding differ by over 2 eV. The precursor's carbon has no sink in the model's main runs, so any that stays shuts the face, and limits the growth by assumption. A lack of deposition by the precursor alone, or a window's upper end, is therefore no sign that it's stable. In the other limit, if its carbon can also become graphite with no barrier, which may be too easy, the precursor alone still stops up to 650 °C in rev-vdW-DF2. Other residues, or fragments that don't reach bare C, can still shut the face, so that is no sign of stability either. Near or below the simulated amounts of O*, DFT's layers rebuild the face or react, so their saturation is unsure, and a real face may go on reacting.", "rev-vdW-DF2": 323.0, "r²SCAN+rVV10": 323.0, "optB88-vdW": 323.0}, {"member": "Ni(iPr-amd)2", "note": "None up to 923 K in RPBE. Perhaps lower in rev-vdW-DF2, r²SCAN+rVV10 and optB88-vdW. Any metal from the precursor by itself grows at this compound face's rates, though it would soon cover the face, so such growth may be false. At 550 to 600 °C in optB88-vdW the deposit rises in step with the precursor's dose, though the precursor alone deposits almost nothing. That run has only the shared steps, and may crowd the precursor's own O, N or Si differently, so either result may be false. As the precursor lands, a ligand already lets go of much of its hold on the metal, so its binding includes that, and its first barriers aren't those of the whole molecule. Whether a search finds such a form is partly chance, and can make similar precursors' binding differ by over 2 eV. The precursor's carbon has no sink in the model's main runs, so any that stays shuts the face, and limits the growth by assumption. A lack of deposition by the precursor alone, or a window's upper end, is therefore no sign that it's stable. In the other limit, if its carbon can also become graphite with no barrier, which may be too easy, the precursor alone first goes on depositing at 375 °C in rev-vdW-DF2.", "rev-vdW-DF2": 323.0, "r²SCAN+rVV10": 323.0, "optB88-vdW": 323.0}, {"member": "Ni(iPr-dad)2", "note": "None up to 923 K in RPBE. Perhaps lower in rev-vdW-DF2, r²SCAN+rVV10 and optB88-vdW. Any metal from the precursor by itself grows at this compound face's rates, though it would soon cover the face, so such growth may be false. The precursor's carbon has no sink in the model's main runs, so any that stays shuts the face, and limits the growth by assumption. A lack of deposition by the precursor alone, or a window's upper end, is therefore no sign that it's stable. In the other limit, if its carbon can also become graphite with no barrier, which may be too easy, the precursor alone first goes on depositing at 375 °C in rev-vdW-DF2.", "rev-vdW-DF2": 323.0, "r²SCAN+rVV10": 323.0, "optB88-vdW": 323.0}, {"member": "Ni(tmeda)Cl2", "note": "None up to 923 K in rev-vdW-DF2, r²SCAN+rVV10, optB88-vdW and RPBE. Any metal from the precursor by itself grows at this compound face's rates, though it would soon cover the face, so such growth may be false. The precursor's carbon has no sink in the model's main runs, so any that stays shuts the face, and limits the growth by assumption. A lack of deposition by the precursor alone, or a window's upper end, is therefore no sign that it's stable. In the other limit, if its carbon can also become graphite with no barrier, which may be too easy, the precursor alone first goes on depositing at 650 °C in rev-vdW-DF2. Each functional takes free Ni(tmeda)Cl2 at its own lowest spin, with 0 unpaired electrons in rev-vdW-DF2, but 2 in r²SCAN+rVV10 and 2 in RPBE. On the face they all began from rev-vdW-DF2's spin, so one that favours another may bind it too weakly, by up to several tenths of an eV."}, {"member": "NiCp(NO)", "note": "With shared crowding, 548 K. The precursor's carbon has no sink in the model's main runs, so any that stays shuts the face, and limits the growth by assumption. A lack of deposition by the precursor alone, or a window's upper end, is therefore no sign that it's stable. In the other limit, if its carbon can also become graphite with no barrier, which may be too easy, the precursor alone still stops up to 650 °C in rev-vdW-DF2. Other residues, or fragments that don't reach bare C, can still shut the face, so that is no sign of stability either. Near or below the simulated amounts of N* and O*, DFT's layers rebuild the face or react, so their saturation is unsure, and a real face may go on reacting.", "rev-vdW-DF2": 373.0, "r²SCAN+rVV10": 373.0, "optB88-vdW": 373.0, "RPBE": 448.0}, {"member": "NiCp2", "note": "None up to 923 K in RPBE. Perhaps lower in rev-vdW-DF2, r²SCAN+rVV10 and optB88-vdW. The precursor's carbon has no sink in the model's main runs, so any that stays shuts the face, and limits the growth by assumption. A lack of deposition by the precursor alone, or a window's upper end, is therefore no sign that it's stable. In the other limit, if its carbon can also become graphite with no barrier, which may be too easy, the precursor alone first goes on depositing at 525 °C in rev-vdW-DF2.", "rev-vdW-DF2": 323.0, "r²SCAN+rVV10": 323.0, "optB88-vdW": 323.0}]}, {"quantity": "the lowest temperature at which the precursor by itself goes on depositing if its carbon can also become graphite with no barrier, in K", "methods_and_checks": ["Our own mean-field simulations of thermal ALD on one face of the film, every 25 °C from 50 to 650 °C, with rate constants from plane-wave DFT: rev-vdW-DF2's structures and vibrations, and each functional's single points. The model has only the film's own surface and buries free carbon only where a quantity says so, so it can miss the decomposition that ends a real window. It assumes that by-products never return, so that an uphill cycle can run, that a dose of Si or B limits itself, and that just one layer of a compound film can react in a cycle, and mixes freely. It also assumes that H and a co-reactant's own species don't crowd the precursor's, though in DFT's layers they do. Many windows rest on that, so a note gives rev-vdW-DF2's value with shared crowding where it differs. Each cycle has its own list of steps, whose choice can change a carbon-bearing precursor's growth hundreds of times, and decide whether there is any. A full layer can jam, since a step's products need their whole size in it, which can give a false lack of growth. Growth can be very sensitive to those sizes: making one residue 7% smaller cut one cycle's a hundredfold, and giving fragments that differ only in H their own sizes, in place of one, moved some onsets by over 200 K, in several functionals alike. Growth counts as the film's where it's near its composition, the precursor doesn't go on depositing with its residues, and no one foreign solid stays favoured, with over one atom a nm² of its foreign elements on the face, through all the doses (in unlimited growth, the precursor's) of the last cycle, or of most of the last ones where they swing. One usually is after some dose, so a real film may be impure. Growth doesn't count as self-limited where a longer dose of the precursor, or of a co-reactant with Al or Zn, was found to raise the deposit steeply, to several layers. All four functionals put every checked deposition from a halide, a carbonyl or RuO4 too far uphill, by about half of its enthalpy's mean size, so a lack of growth, or etching, may be false even where they agree. This model missed our pass mark against published processes (70% of each outcome right, and temperatures within 50 K, better than guessing their median and 75% in order). So did an earlier version, whose cases guided its changes. It ran at its own doses, on flat faces, and is fitted to no case, but wasn't built blind to any. Growth counted, self-limited or not, at any temperature that the paper tried, unless one foreign solid stayed favoured. The figures are rev-vdW-DF2's. Its new cases are too few for a pass. Of 6 processes that grew the metal, it grew it in 3, but all of those are just old cases with one more dose. In 6 that grew an oxide or a nitride, it grew no metal, but nothing else either. For 7 precursors, its temperatures of decomposition were a mean 219 K from the published ones (42% of the absolute temperature; +162 K with its sign), or 120 K (23%; +40 K) if their carbon can become graphite, against 85 K for guessing their median. Many of the published ones are only upper bounds, and one is disputed. On the old cases, which are no test of the changes, it grew the metal in 19 of the 24 that did (RPBE in 4, and rev-vdW-DF2 in 2 if every adsorbate crowds every other), and wrongly in 3 of the 11 that didn't. It was off by 78 K (16%; +58 K) in 18 lowest reported temperatures of growth, against 47 K for guessing, and by 267 K (50%; +255 K) in 8 of decomposition, or 126 K (24%; +37 K) with graphite, against 86 K. Temperatures outside 50 to 650 °C count as those ends, and without graphite 9 of the 15 precursors didn't decompose below 650 °C. Most of the processes that grew the metal burn the ligands of Ru, Rh or Ir, and none confirms the model's growth from a chloride, or of a silicide or an aluminide. The model also missed our pass mark on published processes for Co, Cu, Ni, Pt, W and four nitrides, with no silicide or aluminide among them. They were listed beforehand, but the model was then changed after runs on closely related cycles, and a few weren't calculated. In rev-vdW-DF2 it grew the metal in 13 of 15 that did (7 if every adsorbate crowds every other, and 4 in RPBE), though two of those were only a Cu precursor's own decomposition. The count stayed at 13 until more of nitrogen's steps were added, which made it 14, but that came after these results had been seen, so the gain is no test. It grew the metal in just 2 of 12 more that had been set aside as poorer tests. It grew a conducting nitride in 2 of 10 that did, and only from 450 °C. Of 28 that gave an oxide, another nitride or nothing, it wrongly grew the conductor in 11 (4 with that crowding), and nothing in 14. With O₂ or O₃ as the only co-reactant, all 12 processes of Co, Cu, Ni and W really gave oxides, but it gave the metal in 7. It was off by a mean 122 K (23% of the absolute temperature; +89 K with its sign) in 11 lowest reported temperatures of growth, most of all on the nitrides, against 79 K for guessing their median. In 11 temperatures of decomposition, many only bounds and none on Cu or Ni, it was off by 264 K (51%; +264 K), or 135 K (26%; +84 K) with graphite, against 66 K. Those figures count as 650 °C the 2 that didn't grow below that, and the 7 that didn't decompose (1 with graphite)."], "members": [{"member": "Ni(CH2CHCH2)2", "note": "With shared crowding, 673 K. Any metal from the precursor by itself grows at this compound face's rates, though it would soon cover the face, so such growth may be false. The precursor's carbon has no sink in the model's main runs, so any that stays shuts the face, and limits the growth by assumption. A lack of deposition by the precursor alone, or a window's upper end, is therefore no sign that it's stable. In the other limit, if its carbon can also become graphite with no barrier, which may be too easy, the precursor alone first goes on depositing at 325 °C in rev-vdW-DF2.", "RPBE": 623.0}, {"member": "Ni(CH2CHCH2)Cp", "note": "No temperature can be given in rev-vdW-DF2, r²SCAN+rVV10 and optB88-vdW. With shared crowding, 923 K. The precursor's carbon has no sink in the model's main runs, so any that stays shuts the face, and limits the growth by assumption. A lack of deposition by the precursor alone, or a window's upper end, is therefore no sign that it's stable. In the other limit, if its carbon can also become graphite with no barrier, which may be too easy, the precursor alone still stops up to 650 °C in rev-vdW-DF2. Other residues, or fragments that don't reach bare C, can still shut the face, so that is no sign of stability either.", "RPBE": 923.0}, {"member": "Ni(CO)4", "note": "No temperature can be given in RPBE. Any metal from the precursor by itself grows at this compound face's rates, though it would soon cover the face, so such growth may be false. The precursor's carbon has no sink in the model's main runs, so any that stays shuts the face, and limits the growth by assumption. A lack of deposition by the precursor alone, or a window's upper end, is therefore no sign that it's stable. In the other limit, if its carbon can also become graphite with no barrier, which may be too easy, the precursor alone first goes on depositing at 250 °C in rev-vdW-DF2.", "rev-vdW-DF2": 523.0, "r²SCAN+rVV10": 548.0, "optB88-vdW": 548.0}, {"member": "Ni(EtCp)2", "note": "No temperature can be given in RPBE. With shared crowding, none. Any metal from the precursor by itself grows at this compound face's rates, though it would soon cover the face, so such growth may be false. The precursor's carbon has no sink in the model's main runs, so any that stays shuts the face, and limits the growth by assumption. A lack of deposition by the precursor alone, or a window's upper end, is therefore no sign that it's stable. In the other limit, if its carbon can also become graphite with no barrier, which may be too easy, the precursor alone first goes on depositing at 325 °C in rev-vdW-DF2.", "r²SCAN+rVV10": 698.0, "optB88-vdW": 573.0}, {"member": "Ni(Me-amd)2", "note": "With shared crowding, 448 K. Any metal from the precursor by itself grows at this compound face's rates, though it would soon cover the face, so such growth may be false. As the precursor lands, a ligand already lets go of much of its hold on the metal, so its binding includes that, and its first barriers aren't those of the whole molecule. Whether a search finds such a form is partly chance, and can make similar precursors' binding differ by over 2 eV. The precursor's carbon has no sink in the model's main runs, so any that stays shuts the face, and limits the growth by assumption. A lack of deposition by the precursor alone, or a window's upper end, is therefore no sign that it's stable. In the other limit, if its carbon can also become graphite with no barrier, which may be too easy, the precursor alone first goes on depositing at 150 °C in rev-vdW-DF2.", "rev-vdW-DF2": 423.0, "r²SCAN+rVV10": 423.0, "optB88-vdW": 448.0, "RPBE": 523.0}, {"member": "Ni(acac)2", "note": "No temperature can be given in rev-vdW-DF2, r²SCAN+rVV10, optB88-vdW and RPBE. Any metal from the precursor by itself grows at this compound face's rates, though it would soon cover the face, so such growth may be false. The precursor's carbon has no sink in the model's main runs, so any that stays shuts the face, and limits the growth by assumption. A lack of deposition by the precursor alone, or a window's upper end, is therefore no sign that it's stable. In the other limit, if its carbon can also become graphite with no barrier, which may be too easy, the precursor alone still stops up to 650 °C in rev-vdW-DF2. Other residues, or fragments that don't reach bare C, can still shut the face, so that is no sign of stability either. Near or below the simulated amounts of O*, DFT's layers rebuild the face or react, so their saturation is unsure, and a real face may go on reacting."}, {"member": "Ni(dmap)2", "note": "No temperature can be given in rev-vdW-DF2, r²SCAN+rVV10, optB88-vdW and RPBE. As the precursor lands, a ligand already lets go of much of its hold on the metal, so its binding includes that, and its first barriers aren't those of the whole molecule. Whether a search finds such a form is partly chance, and can make similar precursors' binding differ by over 2 eV. The precursor's carbon has no sink in the model's main runs, so any that stays shuts the face, and limits the growth by assumption. A lack of deposition by the precursor alone, or a window's upper end, is therefore no sign that it's stable. In the other limit, if its carbon can also become graphite with no barrier, which may be too easy, the precursor alone still stops up to 650 °C in rev-vdW-DF2. Other residues, or fragments that don't reach bare C, can still shut the face, so that is no sign of stability either. Near or below the simulated amounts of O*, DFT's layers rebuild the face or react, so their saturation is unsure, and a real face may go on reacting."}, {"member": "Ni(iPr-amd)2", "note": "No temperature can be given in RPBE. Any metal from the precursor by itself grows at this compound face's rates, though it would soon cover the face, so such growth may be false. At 550 to 600 °C in optB88-vdW the deposit rises in step with the precursor's dose, though the precursor alone deposits almost nothing. That run has only the shared steps, and may crowd the precursor's own O, N or Si differently, so either result may be false. As the precursor lands, a ligand already lets go of much of its hold on the metal, so its binding includes that, and its first barriers aren't those of the whole molecule. Whether a search finds such a form is partly chance, and can make similar precursors' binding differ by over 2 eV. The precursor's carbon has no sink in the model's main runs, so any that stays shuts the face, and limits the growth by assumption. A lack of deposition by the precursor alone, or a window's upper end, is therefore no sign that it's stable. In the other limit, if its carbon can also become graphite with no barrier, which may be too easy, the precursor alone first goes on depositing at 375 °C in rev-vdW-DF2.", "rev-vdW-DF2": 648.0, "r²SCAN+rVV10": 698.0, "optB88-vdW": 673.0}, {"member": "Ni(iPr-dad)2", "note": "No temperature can be given in RPBE. With shared crowding, none. Any metal from the precursor by itself grows at this compound face's rates, though it would soon cover the face, so such growth may be false. The precursor's carbon has no sink in the model's main runs, so any that stays shuts the face, and limits the growth by assumption. A lack of deposition by the precursor alone, or a window's upper end, is therefore no sign that it's stable. In the other limit, if its carbon can also become graphite with no barrier, which may be too easy, the precursor alone first goes on depositing at 375 °C in rev-vdW-DF2.", "rev-vdW-DF2": 648.0, "r²SCAN+rVV10": 698.0, "optB88-vdW": 673.0}, {"member": "Ni(tmeda)Cl2", "note": "No temperature can be given in r²SCAN+rVV10. With shared crowding, 898 K. Any metal from the precursor by itself grows at this compound face's rates, though it would soon cover the face, so such growth may be false. The precursor's carbon has no sink in the model's main runs, so any that stays shuts the face, and limits the growth by assumption. A lack of deposition by the precursor alone, or a window's upper end, is therefore no sign that it's stable. In the other limit, if its carbon can also become graphite with no barrier, which may be too easy, the precursor alone first goes on depositing at 650 °C in rev-vdW-DF2. Each functional takes free Ni(tmeda)Cl2 at its own lowest spin, with 0 unpaired electrons in rev-vdW-DF2, but 2 in r²SCAN+rVV10 and 2 in RPBE. On the face they all began from rev-vdW-DF2's spin, so one that favours another may bind it too weakly, by up to several tenths of an eV.", "rev-vdW-DF2": 923.0, "optB88-vdW": 898.0, "RPBE": 848.0}, {"member": "NiCp(NO)", "note": "No temperature can be given in rev-vdW-DF2, r²SCAN+rVV10, optB88-vdW and RPBE. With shared crowding, 798 K. The precursor's carbon has no sink in the model's main runs, so any that stays shuts the face, and limits the growth by assumption. A lack of deposition by the precursor alone, or a window's upper end, is therefore no sign that it's stable. In the other limit, if its carbon can also become graphite with no barrier, which may be too easy, the precursor alone still stops up to 650 °C in rev-vdW-DF2. Other residues, or fragments that don't reach bare C, can still shut the face, so that is no sign of stability either. Near or below the simulated amounts of N* and O*, DFT's layers rebuild the face or react, so their saturation is unsure, and a real face may go on reacting."}, {"member": "NiCp2", "note": "No temperature can be given in RPBE. With shared crowding, 823 K. The precursor's carbon has no sink in the model's main runs, so any that stays shuts the face, and limits the growth by assumption. A lack of deposition by the precursor alone, or a window's upper end, is therefore no sign that it's stable. In the other limit, if its carbon can also become graphite with no barrier, which may be too easy, the precursor alone first goes on depositing at 525 °C in rev-vdW-DF2.", "rev-vdW-DF2": 798.0, "r²SCAN+rVV10": 773.0, "optB88-vdW": 773.0}]}, {"quantity": "the width of the film's window of self-limited growth up to 400 °C, in K (25 for each temperature in it)", "methods_and_checks": ["Our own mean-field simulations of thermal ALD on one face of the film, every 25 °C from 50 to 650 °C, with rate constants from plane-wave DFT: rev-vdW-DF2's structures and vibrations, and each functional's single points. The model has only the film's own surface and buries free carbon only where a quantity says so, so it can miss the decomposition that ends a real window. It assumes that by-products never return, so that an uphill cycle can run, that a dose of Si or B limits itself, and that just one layer of a compound film can react in a cycle, and mixes freely. It also assumes that H and a co-reactant's own species don't crowd the precursor's, though in DFT's layers they do. Many windows rest on that, so a note gives rev-vdW-DF2's value with shared crowding where it differs. Each cycle has its own list of steps, whose choice can change a carbon-bearing precursor's growth hundreds of times, and decide whether there is any. A full layer can jam, since a step's products need their whole size in it, which can give a false lack of growth. Growth can be very sensitive to those sizes: making one residue 7% smaller cut one cycle's a hundredfold, and giving fragments that differ only in H their own sizes, in place of one, moved some onsets by over 200 K, in several functionals alike. Growth counts as the film's where it's near its composition, the precursor doesn't go on depositing with its residues, and no one foreign solid stays favoured, with over one atom a nm² of its foreign elements on the face, through all the doses (in unlimited growth, the precursor's) of the last cycle, or of most of the last ones where they swing. One usually is after some dose, so a real film may be impure. Growth doesn't count as self-limited where a longer dose of the precursor, or of a co-reactant with Al or Zn, was found to raise the deposit steeply, to several layers. All four functionals put every checked deposition from a halide, a carbonyl or RuO4 too far uphill, by about half of its enthalpy's mean size, so a lack of growth, or etching, may be false even where they agree. This model missed our pass mark against published processes (70% of each outcome right, and temperatures within 50 K, better than guessing their median and 75% in order). So did an earlier version, whose cases guided its changes. It ran at its own doses, on flat faces, and is fitted to no case, but wasn't built blind to any. Growth counted, self-limited or not, at any temperature that the paper tried, unless one foreign solid stayed favoured. The figures are rev-vdW-DF2's. Its new cases are too few for a pass. Of 6 processes that grew the metal, it grew it in 3, but all of those are just old cases with one more dose. In 6 that grew an oxide or a nitride, it grew no metal, but nothing else either. For 7 precursors, its temperatures of decomposition were a mean 219 K from the published ones (42% of the absolute temperature; +162 K with its sign), or 120 K (23%; +40 K) if their carbon can become graphite, against 85 K for guessing their median. Many of the published ones are only upper bounds, and one is disputed. On the old cases, which are no test of the changes, it grew the metal in 19 of the 24 that did (RPBE in 4, and rev-vdW-DF2 in 2 if every adsorbate crowds every other), and wrongly in 3 of the 11 that didn't. It was off by 78 K (16%; +58 K) in 18 lowest reported temperatures of growth, against 47 K for guessing, and by 267 K (50%; +255 K) in 8 of decomposition, or 126 K (24%; +37 K) with graphite, against 86 K. Temperatures outside 50 to 650 °C count as those ends, and without graphite 9 of the 15 precursors didn't decompose below 650 °C. Most of the processes that grew the metal burn the ligands of Ru, Rh or Ir, and none confirms the model's growth from a chloride, or of a silicide or an aluminide. The model also missed our pass mark on published processes for Co, Cu, Ni, Pt, W and four nitrides, with no silicide or aluminide among them. They were listed beforehand, but the model was then changed after runs on closely related cycles, and a few weren't calculated. In rev-vdW-DF2 it grew the metal in 13 of 15 that did (7 if every adsorbate crowds every other, and 4 in RPBE), though two of those were only a Cu precursor's own decomposition. The count stayed at 13 until more of nitrogen's steps were added, which made it 14, but that came after these results had been seen, so the gain is no test. It grew the metal in just 2 of 12 more that had been set aside as poorer tests. It grew a conducting nitride in 2 of 10 that did, and only from 450 °C. Of 28 that gave an oxide, another nitride or nothing, it wrongly grew the conductor in 11 (4 with that crowding), and nothing in 14. With O₂ or O₃ as the only co-reactant, all 12 processes of Co, Cu, Ni and W really gave oxides, but it gave the metal in 7. It was off by a mean 122 K (23% of the absolute temperature; +89 K with its sign) in 11 lowest reported temperatures of growth, most of all on the nitrides, against 79 K for guessing their median. In 11 temperatures of decomposition, many only bounds and none on Cu or Ni, it was off by 264 K (51%; +264 K), or 135 K (26%; +84 K) with graphite, against 66 K. Those figures count as 650 °C the 2 that didn't grow below that, and the 7 that didn't decompose (1 with graphite)."], "members": [{"member": "Ni(CH2CHCH2)2", "note": "With shared crowding, 50 K. Any metal from the precursor by itself grows at this compound face's rates, though it would soon cover the face, so such growth may be false. The precursor's carbon has no sink in the model's main runs, so any that stays shuts the face, and limits the growth by assumption. A lack of deposition by the precursor alone, or a window's upper end, is therefore no sign that it's stable. In the other limit, if its carbon can also become graphite with no barrier, which may be too easy, the precursor alone first goes on depositing at 325 °C in rev-vdW-DF2. In rev-vdW-DF2 at 250 to 400 °C a dose converts or removes nearly all of the main solid in the one layer within reach, so with a deeper reach it might go on.", "rev-vdW-DF2": 0.0, "r²SCAN+rVV10": 0.0, "optB88-vdW": 0.0, "RPBE": 0.0}, {"member": "Ni(CH2CHCH2)Cp", "note": "The precursor's carbon has no sink in the model's main runs, so any that stays shuts the face, and limits the growth by assumption. A lack of deposition by the precursor alone, or a window's upper end, is therefore no sign that it's stable. In the other limit, if its carbon can also become graphite with no barrier, which may be too easy, the precursor alone still stops up to 650 °C in rev-vdW-DF2. Other residues, or fragments that don't reach bare C, can still shut the face, so that is no sign of stability either. ", "rev-vdW-DF2": 0.0, "r²SCAN+rVV10": 0.0, "optB88-vdW": 0.0, "RPBE": 0.0}, {"member": "Ni(CO)4", "note": "Any metal from the precursor by itself grows at this compound face's rates, though it would soon cover the face, so such growth may be false. The precursor's carbon has no sink in the model's main runs, so any that stays shuts the face, and limits the growth by assumption. A lack of deposition by the precursor alone, or a window's upper end, is therefore no sign that it's stable. In the other limit, if its carbon can also become graphite with no barrier, which may be too easy, the precursor alone first goes on depositing at 250 °C in rev-vdW-DF2.", "rev-vdW-DF2": 0.0, "r²SCAN+rVV10": 0.0, "optB88-vdW": 0.0, "RPBE": 0.0}, {"member": "Ni(EtCp)2", "note": "Any metal from the precursor by itself grows at this compound face's rates, though it would soon cover the face, so such growth may be false. The precursor's carbon has no sink in the model's main runs, so any that stays shuts the face, and limits the growth by assumption. A lack of deposition by the precursor alone, or a window's upper end, is therefore no sign that it's stable. In the other limit, if its carbon can also become graphite with no barrier, which may be too easy, the precursor alone first goes on depositing at 325 °C in rev-vdW-DF2. Growth counts as self-limited at 500 to 600 °C in r²SCAN+rVV10; 325 to 350 °C in optB88-vdW, though it's unlimited at a lower temperature. Only thresholds tell the two apart, so it may still rise in step with the dose. In rev-vdW-DF2 at 350 to 400 °C a dose converts or removes nearly all of the main solid in the one layer within reach, so with a deeper reach it might go on.", "rev-vdW-DF2": 0.0, "r²SCAN+rVV10": 0.0, "optB88-vdW": 0.0, "RPBE": 0.0}, {"member": "Ni(Me-amd)2", "note": "Any metal from the precursor by itself grows at this compound face's rates, though it would soon cover the face, so such growth may be false. As the precursor lands, a ligand already lets go of much of its hold on the metal, so its binding includes that, and its first barriers aren't those of the whole molecule. Whether a search finds such a form is partly chance, and can make similar precursors' binding differ by over 2 eV. The precursor's carbon has no sink in the model's main runs, so any that stays shuts the face, and limits the growth by assumption. A lack of deposition by the precursor alone, or a window's upper end, is therefore no sign that it's stable. In the other limit, if its carbon can also become graphite with no barrier, which may be too easy, the precursor alone first goes on depositing at 150 °C in rev-vdW-DF2. NiI2 leaves as fast as its vapour pressure in the model allows at 275 to 375 °C in r²SCAN+rVV10. That rate is an upper bound, and the pressure can be several powers of ten off, so any etching, onset or end of growth there is unsure. At 150 °C in r²SCAN+rVV10, where no growth is given, Ni starts to deposit within 200 more cycles, though perhaps not as the pure film. A functional was run so long at one temperature at most, so growth may start late at others too.", "rev-vdW-DF2": 0.0, "r²SCAN+rVV10": 0.0, "optB88-vdW": 0.0, "RPBE": 0.0}, {"member": "Ni(PF3)4", "rev-vdW-DF2": 0.0, "r²SCAN+rVV10": 0.0, "optB88-vdW": 0.0, "RPBE": 0.0}, {"member": "Ni(acac)2", "note": "Any metal from the precursor by itself grows at this compound face's rates, though it would soon cover the face, so such growth may be false. The precursor's carbon has no sink in the model's main runs, so any that stays shuts the face, and limits the growth by assumption. A lack of deposition by the precursor alone, or a window's upper end, is therefore no sign that it's stable. In the other limit, if its carbon can also become graphite with no barrier, which may be too easy, the precursor alone still stops up to 650 °C in rev-vdW-DF2. Other residues, or fragments that don't reach bare C, can still shut the face, so that is no sign of stability either. Near or below the simulated amounts of O*, DFT's layers rebuild the face or react, so their saturation is unsure, and a real face may go on reacting.", "rev-vdW-DF2": 0.0, "r²SCAN+rVV10": 0.0, "optB88-vdW": 0.0, "RPBE": 0.0}, {"member": "Ni(dmap)2", "note": "As the precursor lands, a ligand already lets go of much of its hold on the metal, so its binding includes that, and its first barriers aren't those of the whole molecule. Whether a search finds such a form is partly chance, and can make similar precursors' binding differ by over 2 eV. The precursor's carbon has no sink in the model's main runs, so any that stays shuts the face, and limits the growth by assumption. A lack of deposition by the precursor alone, or a window's upper end, is therefore no sign that it's stable. In the other limit, if its carbon can also become graphite with no barrier, which may be too easy, the precursor alone still stops up to 650 °C in rev-vdW-DF2. Other residues, or fragments that don't reach bare C, can still shut the face, so that is no sign of stability either. At 350 to 375 °C in optB88-vdW the cycles don't settle, but swing, and their mean is given. Such swings need the model's uniform layer, and may not be real. In rev-vdW-DF2 at 175 and 225 °C a dose converts or removes nearly all of the main solid in the one layer within reach, so with a deeper reach it might go on. Near or below the simulated amounts of O*, DFT's layers rebuild the face or react, so their saturation is unsure, and a real face may go on reacting.", "rev-vdW-DF2": 0.0, "r²SCAN+rVV10": 0.0, "optB88-vdW": 0.0, "RPBE": 0.0}, {"member": "Ni(iPr-amd)2", "note": "Any metal from the precursor by itself grows at this compound face's rates, though it would soon cover the face, so such growth may be false. At 550 to 600 °C in optB88-vdW the deposit rises in step with the precursor's dose, though the precursor alone deposits almost nothing. That run has only the shared steps, and may crowd the precursor's own O, N or Si differently, so either result may be false. As the precursor lands, a ligand already lets go of much of its hold on the metal, so its binding includes that, and its first barriers aren't those of the whole molecule. Whether a search finds such a form is partly chance, and can make similar precursors' binding differ by over 2 eV. The precursor's carbon has no sink in the model's main runs, so any that stays shuts the face, and limits the growth by assumption. A lack of deposition by the precursor alone, or a window's upper end, is therefore no sign that it's stable. In the other limit, if its carbon can also become graphite with no barrier, which may be too easy, the precursor alone first goes on depositing at 375 °C in rev-vdW-DF2. Growth counts as self-limited at 525 °C in optB88-vdW, though it's unlimited at a lower temperature. Only thresholds tell the two apart, so it may still rise in step with the dose.", "rev-vdW-DF2": 0.0, "r²SCAN+rVV10": 0.0, "optB88-vdW": 0.0, "RPBE": 0.0}, {"member": "Ni(iPr-dad)2", "note": "Any metal from the precursor by itself grows at this compound face's rates, though it would soon cover the face, so such growth may be false. The precursor's carbon has no sink in the model's main runs, so any that stays shuts the face, and limits the growth by assumption. A lack of deposition by the precursor alone, or a window's upper end, is therefore no sign that it's stable. In the other limit, if its carbon can also become graphite with no barrier, which may be too easy, the precursor alone first goes on depositing at 375 °C in rev-vdW-DF2.", "rev-vdW-DF2": 0.0, "r²SCAN+rVV10": 0.0, "optB88-vdW": 0.0, "RPBE": 0.0}, {"member": "Ni(tmeda)Cl2", "note": "With shared crowding, 75 K. At 325 and 475 °C in rev-vdW-DF2; 325 and 400 °C in r²SCAN+rVV10; 350 and 475 °C in optB88-vdW; 525 and 625 °C in RPBE the deposit's ratio of Si to Ni is over an eighth off 1, so some or all of it is another silicide or the metal, though it counts as NiSi. Any metal from the precursor by itself grows at this compound face's rates, though it would soon cover the face, so such growth may be false. The precursor's carbon has no sink in the model's main runs, so any that stays shuts the face, and limits the growth by assumption. A lack of deposition by the precursor alone, or a window's upper end, is therefore no sign that it's stable. In the other limit, if its carbon can also become graphite with no barrier, which may be too easy, the precursor alone first goes on depositing at 650 °C in rev-vdW-DF2. Each functional takes free Ni(tmeda)Cl2 at its own lowest spin, with 0 unpaired electrons in rev-vdW-DF2, but 2 in r²SCAN+rVV10 and 2 in RPBE. On the face they all began from rev-vdW-DF2's spin, so one that favours another may bind it too weakly, by up to several tenths of an eV. In rev-vdW-DF2 at 350 to 400 °C a dose converts or removes nearly all of the main solid in the one layer within reach, so with a deeper reach it might go on.", "optB88-vdW": 75.0, "RPBE": 0.0}, {"member": "NiCl2", "note": "At 425 and 525 °C in rev-vdW-DF2; 325 and 400 °C in r²SCAN+rVV10; 375 and 500 °C in optB88-vdW; 550 and 650 °C in RPBE the deposit's ratio of Si to Ni is over an eighth off 1, so some or all of it is another silicide or the metal, though it counts as NiSi. For this halide the functionals may err downhill. rev-vdW-DF2's enthalpy of NiCl2(g) → Ni(s) + Cl2(g) at 25 °C is 0.29 eV, 63% under CCSD(T)'s 0.78 (which uses the metal's measured sublimation), and optB88-vdW's is near it. So their growth, above all by the precursor alone, may be false or begin too cold. Any metal from the precursor by itself grows at this compound face's rates, though it would soon cover the face, so such growth may be false. In rev-vdW-DF2 NiCl2's dose is over 10,000 times its vapour pressure at 50 to 275 °C, so it would probably just condense there. The model doesn't let it, so any growth there may be false. Growth counts as self-limited at 350 to 525 °C in optB88-vdW, though it's unlimited at a lower temperature. Only thresholds tell the two apart, so it may still rise in step with the dose.", "rev-vdW-DF2": 0.0, "RPBE": 0.0}, {"member": "NiCp(NO)", "note": "The precursor's carbon has no sink in the model's main runs, so any that stays shuts the face, and limits the growth by assumption. A lack of deposition by the precursor alone, or a window's upper end, is therefore no sign that it's stable. In the other limit, if its carbon can also become graphite with no barrier, which may be too easy, the precursor alone still stops up to 650 °C in rev-vdW-DF2. Other residues, or fragments that don't reach bare C, can still shut the face, so that is no sign of stability either. Near or below the simulated amounts of N* and O*, DFT's layers rebuild the face or react, so their saturation is unsure, and a real face may go on reacting.", "rev-vdW-DF2": 0.0, "r²SCAN+rVV10": 0.0, "optB88-vdW": 0.0, "RPBE": 0.0}, {"member": "NiCp2", "note": "The precursor's carbon has no sink in the model's main runs, so any that stays shuts the face, and limits the growth by assumption. A lack of deposition by the precursor alone, or a window's upper end, is therefore no sign that it's stable. In the other limit, if its carbon can also become graphite with no barrier, which may be too easy, the precursor alone first goes on depositing at 525 °C in rev-vdW-DF2.", "rev-vdW-DF2": 0.0, "r²SCAN+rVV10": 0.0, "optB88-vdW": 0.0, "RPBE": 0.0}]}]}